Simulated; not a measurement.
{"material": "P6₃/mmc Ti₂AlN(0001) on Pm-3m LaAlO₃(110)", "family": "metals on semiconductors and insulators", "design": {"substrate": "LaAlO3 Pm-3m", "film": "Ti2AlN", "fit": 1}, "method": "One abrupt interface between two stoichiometric slabs in vacuum, at 0 K, with the film strained to the substrate. Indices are on the axes of each space group's standard setting. Each crystal was relaxed beforehand in r²SCAN+rVV10 in VASP. The learned potential PET-MAD ranked its faces and endings, and with D3 chose the arrangement, and but for magnetic metals and some other magnets set the film's thinning and inner displacements and each slab's far face, which DFT holds as they are. r²SCAN+rVV10 in our DFT code (PAW, 480 eV, dipole correction) relaxed up to 6 Å on each side of the interface, and the same atoms of each slab alone, for up to three pairs of endings. The values are those of the pair with the highest work of separation less the cost of its two cuts, which is the potential's less what the bare slabs gain in DFT. Band edges are those of the unstrained bulk crystals in HSE06, plus any spin–orbit shift from r²SCAN in VASP, lined up by the atoms' potentials in each slab's middle, and followed to the interface along any field there.", "check_against_measurements": {"summary": "The barriers were compared with published measurements on 249 pairs, whatever face was measured and with a pair's two barriers related by its measured gap, and were 0.45 eV off for electrons and 0.53 for holes (root mean square), with the largest misses on wide gaps. Their differences between two substrates under one metal beat predicting none, though for electrons only narrowly without the gaps of over 5 eV, but those between two metals on one substrate didn't: they were 0.44 eV off against 0.38, though 70% of those measured at 0.2 eV or more had the right sign. The works were compared with those of 62 pairs, mostly from liquid drops on ceramics or glass and then raised by 28% (the median by which the solid metals' calculated surface energies exceed their liquids' measured surface tensions), and were 0.76 J/m² too high on average, most of all on nitrides, SiC and diamond, and their differences were worse than predicting none (1.04 against 0.54 J/m²). The dipole is unchecked. Where two metals' barriers were calculated to differ by 0.65 eV or more, the measured difference was typically a third of that, so a ranking of metals is the calculation's, and may not hold in real contacts. The 25 electron barriers that were calculated at 0.6 eV or less, with 1.5 eV or more for holes, were 0.5 eV too low on average. About a fifth of the library was added after this comparison: most of its magnets, ordered alloys and semimetals, every crystal of over 24 atoms, and those with Pr, Nd or a noble gas. Eleven electron barriers with those metals, seven of them Cr's, were then 0.77 eV off, or 0.43 without Cr on BN, which was 2.2 eV too low. Three more were stopped unfinished.", "properties": {"electron barrier": {"bar": "missed, with an error in a change of substrate of 0.63 eV, against a bar of 0.40 and 1.31 for predicting no change", "least_change_taken_as_resolved": "0.65 eV"}, "hole barrier": {"bar": "missed, with an error in a change of substrate of 0.80 eV, against a bar of 0.40 and 1.71 for predicting no change", "least_change_taken_as_resolved": "0.8 eV"}}, "failed": {"a barrier's change between two metals on one substrate": "an error of 0.44 eV, against a bar of 0.40 and 0.38 for predicting no change", "work of separation": "an error in a change of 1.04 J/m², against a bar of 0.45 and 0.54 for predicting no change"}}, "known_limit": "Against measurements of liquid metals on crystals with a gap, this method's works of separation did worse than predicting no change. They are those of ideal, clean faces, and can be many times the measured ones, above all on diamond, SiC and nitrides.", "warnings": ["Nothing tests how far the two crystals would react in time, or whether this interface could be grown. Other faces, endings or oxygen contents can give very different values."], "caution": "Some of these results are doubtful; see the notes after them.", "substrate": {"formula": "LaAlO3", "space_group": "Pm-3m", "lattice_lengths_A": [3.775, 3.775, 3.775], "face": "(110)", "cells_in_the_ending": 1, "outer_planes_before_relaxing": "O, LaAlO at 1.3 Å, O₂ at 2.7 Å (the cut goes through a plane of O₂, and leaves it partly filled, with O)", "on_the_relaxed_bare_face": "each element's outermost atom lies at a depth of 0.0 Å for O, 0.9 Å for La and 1.1 Å for Al", "hse06_gap_eV": 4.87, "r2scan_rvv10_gap_without_spin_orbit_coupling_eV": 4.0, "spin_orbit_coupling_included": true, "bare_ionisation_energy_eV": 7.39, "bare_electron_affinity_eV": 2.52}, "film": {"formula": "Ti2AlN", "space_group": "P6_3/mmc", "lattice_lengths_A": [2.975, 2.975, 13.605], "face": "(0001)", "cells_in_the_ending": 1, "outer_planes_before_relaxing": "Ti, N at 1.2 Å, Ti at 2.3 Å", "on_the_relaxed_bare_face": "each element's outermost atom lies at a depth of 0.0 Å for Ti, 1.1 Å for N and 4.6 Å for Al", "note": "The lattice lengths are the unstrained crystal's, and the bare levels the strained film's.", "bare_work_function_eV": 4.88}, "fit": "8 cells of Ti₂AlN(0001) on 3 of LaAlO₃(110), with [1-100] along [1-10], in 60.5 Å² and 169 atoms; the film is strained by +3.6% and −4.8% in the plane and +0.5% along its normal", "values": {"electron_barrier_eV": 0.46, "hole_barrier_eV": 4.41, "work_of_separation_J_per_m2": 2.62, "shortest_distance_across_A": 2.07, "interface_dipole_eV": 1.9}, "standard_errors": {}, "definitions": {"electron_barrier_eV": "The substrate's conduction edge less the Fermi level.", "hole_barrier_eV": "The Fermi level less the substrate's valence edge.", "work_of_separation_J_per_m2": "The energy to part the interface into two relaxed slabs, with the film still strained.", "shortest_distance_across_A": "The shortest distance between an atom of the substrate and one of the film.", "interface_dipole_eV": "How far joining raises the film's levels against the substrate's, from where a common vacuum level puts them."}, "search": ["the learned potential PET-MAD, with D3's dispersion, relaxed 32 placings of 2 pairs of endings, and has a work of separation of 3.17 J/m² for this one", "LaAlO₃ ends, before relaxing and in one cell of its face, in O, LaAlO at 1.3 Å, O₂ at 2.7 Å (the cut goes through a plane of O₂, and leaves it partly filled, with O)", "Ti₂AlN ends, before relaxing and in one cell of its face, in Ti, N at 1.2 Å, Ti at 2.3 Å"], "other_endings": ["in the same DFT with Ti₂AlN ending in Al, Ti at 2.2 Å, which ranks 0.91 J/m² behind: electron barrier 0.90 eV, hole barrier 3.97 eV, dipole +0.81 eV and work of separation 1.72 J/m², with a bare work function of 4.23 eV for Ti₂AlN and Al–O nearest across (its joined cell's furthest atom, of Al, moved 0.27 Å)"], "bonding": "shortest distance across 2.07 Å (Ti–O, the film's atom first); contacts within 1.17 times their covalent radii and 0.7 Å of both atoms' shortest: Ti–O 14.9 per nm² at 2.07–2.31 Å, Ti–La 1.7 per nm² at 3.01 Å", "structure": {"cell_A": [[0.0, 5.338, 0.0], [-11.325, 0.0, 0.0], [0.0, 0.0, 44.8]], "symbols": "O La Al O O O La Al O O O La Al O O O La Al O O O La Al O O O La Al O O O La Al O O O La Al O O O La Al O O O La Al O O O La Al O O O La Al O O O La Al O O O La Al O O O La Al O O O La Al O O O La Al O O O La Al O O O La Al O O O La Al O O O La Al O O Al Ti N Ti Al Ti N Ti Al Ti N Ti Al Ti N Ti Al Ti N Ti Al Ti N Ti Al Ti N Ti Al Ti N Ti Al Ti N Ti Al Ti N Ti Al Ti N Ti Al Ti N Ti Al Ti N Ti Al Ti N Ti Al Ti N Ti Al Ti N Ti", "substrate_atoms": 105, "positions_from_the_learned_potential_A": [[-5.66, 4.32, 6.86], [-7.55, 5.28, 7.82], [-5.66, 2.82, 7.93], [-7.55, 2.53, 7.76], [-5.66, 1.28, 9.07], [-5.66, 3.9, 9.39], [-7.55, 2.65, 10.57], [-5.66, 0.0, 10.54], [-7.55, 0.02, 10.54], [-5.66, 4.06, 11.95], [-5.66, 1.38, 11.84], [-7.55, 0.0, 13.22], [-5.66, 2.67, 13.22], [-7.55, 2.67, 13.22], [-5.66, 1.33, 14.55], [-5.66, 4.0, 14.55], [-7.55, 2.67, 15.89], [-5.66, 0.0, 15.89], [-7.55, 0.0, 15.89], [-5.66, 4.0, 17.22], [-5.66, 1.33, 17.22], [-7.55, 0.0, 18.56], [-5.66, 2.67, 18.56], [-7.55, 2.67, 18.56], [-5.64, 1.35, 19.92], [-5.66, 4.0, 19.91], [-7.55, 2.67, 21.17], [-5.64, 5.33, 21.22], [-7.55, 0.04, 21.22], [-5.67, 3.98, 22.56], [-5.57, 1.29, 22.61], [-7.55, 5.3, 23.74], [-5.71, 2.61, 23.89], [-7.55, 2.49, 23.74], [-6.01, 3.9, 25.25], [-1.89, 4.32, 6.86], [-3.77, 5.28, 7.82], [-1.89, 2.82, 7.93], [-3.77, 2.53, 7.76], [-1.89, 1.28, 9.07], [-1.89, 3.9, 9.39], [-3.78, 2.65, 10.57], [-1.89, 0.0, 10.54], [-3.77, 0.02, 10.54], [-1.89, 4.06, 11.95], [-1.89, 1.38, 11.84], [-3.77, 0.0, 13.22], [-1.89, 2.67, 13.22], [-3.77, 2.67, 13.22], [-1.89, 1.33, 14.55], [-1.89, 4.0, 14.55], [-3.77, 2.67, 15.89], [-1.89, 0.0, 15.89], [-3.77, 0.0, 15.89], [-1.89, 4.0, 17.22], [-1.89, 1.33, 17.22], [-3.77, 0.0, 18.56], [-1.89, 2.67, 18.56], [-3.77, 2.67, 18.56], [-1.89, 1.36, 19.98], [-1.89, 4.0, 19.92], [-3.77, 2.67, 21.21], [-1.89, 5.31, 21.26], [-3.75, 5.32, 21.25], [-1.89, 3.93, 22.6], [-1.88, 1.28, 22.77], [-3.82, 5.3, 23.84], [-1.88, 2.67, 24.03], [-3.84, 2.76, 24.1], [-1.89, 4.38, 25.33], [-9.44, 4.32, 6.86], [-11.32, 5.28, 7.82], [-9.44, 2.82, 7.93], [-11.32, 2.53, 7.76], [-9.44, 1.28, 9.07], [-9.44, 3.9, 9.39], [-0.0, 2.65, 10.57], [-9.44, 0.0, 10.54], [-11.32, 0.02, 10.54], [-9.44, 4.06, 11.95], [-9.44, 1.38, 11.84], [0.0, 0.0, 13.22], [-9.44, 2.67, 13.22], [0.0, 2.67, 13.22], [-9.44, 1.33, 14.55], [-9.44, 4.0, 14.55], [0.0, 2.67, 15.89], [-9.44, 0.0, 15.89], [0.0, 0.0, 15.89], [-9.44, 4.0, 17.22], [-9.44, 1.33, 17.22], [0.0, 0.0, 18.56], [-9.44, 2.67, 18.56], [0.0, 2.67, 18.56], [-9.45, 1.35, 19.93], [-9.44, 4.0, 19.91], [-0.01, 2.67, 21.2], [-9.45, 5.33, 21.21], [-0.02, 5.32, 21.25], [-9.43, 3.98, 22.55], [-9.53, 1.29, 22.61], [-11.28, 5.3, 23.83], [-9.39, 2.61, 23.88], [-11.26, 2.76, 24.1], [-9.1, 3.9, 25.25], [-10.39, 1.06, 37.94], [-0.49, 0.12, 35.71], [-10.4, 4.55, 34.54], [-10.4, 0.98, 33.36], [-0.49, 0.06, 31.15], [-10.37, 1.0, 28.92], [-10.41, 4.55, 27.76], [-0.6, 0.11, 26.73], [-1.9, 1.06, 37.94], [-3.32, 0.12, 35.71], [-1.9, 4.55, 34.54], [-1.9, 0.98, 33.36], [-3.32, 0.06, 31.15], [-1.9, 1.0, 29.01], [-1.9, 4.55, 27.97], [-3.21, 0.1, 26.73], [-0.49, 3.73, 37.94], [-1.9, 2.78, 35.71], [-0.49, 1.88, 34.54], [-0.49, 3.65, 33.36], [-1.9, 2.73, 31.15], [-0.45, 3.63, 28.97], [-0.5, 1.88, 27.82], [-1.91, 2.84, 26.75], [-4.73, 1.06, 37.94], [-6.15, 0.12, 35.71], [-4.73, 4.55, 34.54], [-4.73, 0.98, 33.36], [-6.15, 0.06, 31.15], [-4.76, 1.0, 28.92], [-4.72, 4.55, 27.77], [-6.06, 0.13, 26.57], [-3.32, 3.73, 37.94], [-4.73, 2.78, 35.71], [-3.32, 1.88, 34.54], [-3.32, 3.65, 33.36], [-4.73, 2.73, 31.15], [-3.36, 3.63, 28.97], [-3.31, 1.88, 27.82], [-4.69, 2.74, 26.47], [-7.56, 1.06, 37.94], [-8.98, 0.12, 35.71], [-7.57, 4.55, 34.54], [-7.56, 0.98, 33.36], [-8.98, 0.06, 31.15], [-7.57, 0.99, 28.85], [-7.56, 4.57, 27.67], [-9.07, 0.13, 26.57], [-6.15, 3.73, 37.94], [-7.56, 2.78, 35.71], [-6.15, 1.88, 34.54], [-6.15, 3.65, 33.36], [-7.56, 2.73, 31.15], [-6.17, 3.64, 28.86], [-6.14, 1.92, 27.68], [-7.56, 2.78, 26.37], [-8.98, 3.73, 37.94], [-10.4, 2.78, 35.71], [-8.98, 1.88, 34.54], [-8.98, 3.65, 33.36], [-10.4, 2.73, 31.15], [-8.96, 3.64, 28.85], [-8.99, 1.92, 27.68], [-10.43, 2.73, 26.45]], "relaxed_positions_A": [[-5.66, 4.32, 6.86], [-7.55, 5.28, 7.82], [-5.66, 2.82, 7.93], [-7.55, 2.53, 7.76], [-5.66, 1.28, 9.07], [-5.66, 3.9, 9.39], [-7.55, 2.65, 10.57], [-5.66, 0.0, 10.54], [-7.55, 0.02, 10.54], [-5.66, 4.06, 11.95], [-5.66, 1.38, 11.84], [-7.55, 0.0, 13.22], [-5.66, 2.67, 13.22], [-7.55, 2.67, 13.22], [-5.66, 1.33, 14.55], [-5.66, 4.0, 14.55], [-7.55, 2.67, 15.89], [-5.66, 0.0, 15.89], [-7.55, 0.0, 15.89], [-5.66, 4.0, 17.22], [-5.66, 1.33, 17.22], [-7.55, 0.0, 18.56], [-5.66, 2.67, 18.56], [-7.55, 2.67, 18.56], [-5.65, 1.34, 19.9], [-5.67, 4.01, 19.89], [-7.55, 2.66, 21.2], [-5.65, 5.34, 21.22], [-7.55, 0.05, 21.21], [-5.66, 4.0, 22.55], [-5.56, 1.31, 22.58], [-7.55, 5.31, 23.82], [-5.71, 2.66, 23.86], [-7.55, 2.52, 23.67], [-5.99, 3.87, 25.29], [-1.89, 4.32, 6.86], [-3.77, 5.28, 7.82], [-1.89, 2.82, 7.93], [-3.77, 2.53, 7.76], [-1.89, 1.28, 9.07], [-1.89, 3.9, 9.39], [-3.78, 2.65, 10.57], [-1.89, 0.0, 10.54], [-3.77, 0.02, 10.54], [-1.89, 4.06, 11.95], [-1.89, 1.38, 11.84], [-3.77, 0.0, 13.22], [-1.89, 2.67, 13.22], [-3.77, 2.67, 13.22], [-1.89, 1.33, 14.55], [-1.89, 4.0, 14.55], [-3.77, 2.67, 15.89], [-1.89, 0.0, 15.89], [-3.77, 0.0, 15.89], [-1.89, 4.0, 17.22], [-1.89, 1.33, 17.22], [-3.77, 0.0, 18.56], [-1.89, 2.67, 18.56], [-3.77, 2.67, 18.56], [-1.89, 1.37, 19.95], [-1.89, 4.02, 19.88], [-3.77, 2.67, 21.24], [-1.89, 5.33, 21.24], [-3.76, 5.33, 21.2], [-1.89, 3.95, 22.55], [-1.89, 1.29, 22.71], [-3.8, 5.34, 23.88], [-1.89, 2.74, 23.97], [-3.81, 2.76, 23.97], [-1.89, 4.29, 25.33], [-9.44, 4.32, 6.86], [-11.32, 5.28, 7.82], [-9.44, 2.82, 7.93], [-11.32, 2.53, 7.76], [-9.44, 1.28, 9.07], [-9.44, 3.9, 9.39], [-0.0, 2.65, 10.57], [-9.44, 0.0, 10.54], [-11.32, 0.02, 10.54], [-9.44, 4.06, 11.95], [-9.44, 1.38, 11.84], [0.0, 0.0, 13.22], [-9.44, 2.67, 13.22], [0.0, 2.67, 13.22], [-9.44, 1.33, 14.55], [-9.44, 4.0, 14.55], [0.0, 2.67, 15.89], [-9.44, 0.0, 15.89], [0.0, 0.0, 15.89], [-9.44, 4.0, 17.22], [-9.44, 1.33, 17.22], [0.0, 0.0, 18.56], [-9.44, 2.67, 18.56], [0.0, 2.67, 18.56], [-9.45, 1.34, 19.9], [-9.43, 4.01, 19.89], [-0.01, 2.67, 21.24], [-9.45, 5.34, 21.22], [-0.02, 5.33, 21.19], [-9.44, 4.0, 22.55], [-9.54, 1.31, 22.58], [-11.3, 5.34, 23.88], [-9.39, 2.66, 23.87], [-11.29, 2.76, 23.98], [-9.11, 3.87, 25.28], [-10.39, 1.02, 38.06], [-0.48, 0.07, 35.82], [-10.39, 4.51, 34.65], [-10.39, 0.94, 33.48], [-0.48, 0.02, 31.26], [-10.37, 0.99, 29.01], [-10.41, 4.52, 27.85], [-0.58, 0.1, 26.83], [-1.9, 1.02, 38.06], [-3.31, 0.07, 35.82], [-1.9, 4.51, 34.65], [-1.9, 0.94, 33.48], [-3.31, 0.02, 31.26], [-1.9, 0.98, 29.1], [-1.9, 4.53, 28.03], [-3.22, 0.1, 26.83], [-0.48, 3.69, 38.06], [-1.9, 2.74, 35.82], [-0.48, 1.84, 34.65], [-0.48, 3.61, 33.48], [-1.9, 2.69, 31.26], [-0.45, 3.61, 29.06], [-0.48, 1.87, 27.88], [-1.9, 2.82, 26.79], [-4.73, 1.02, 38.06], [-6.14, 0.07, 35.82], [-4.73, 4.51, 34.65], [-4.73, 0.94, 33.48], [-6.14, 0.02, 31.26], [-4.75, 0.99, 29.01], [-4.71, 4.52, 27.86], [-6.06, 0.12, 26.66], [-3.31, 3.69, 38.06], [-4.73, 2.74, 35.82], [-3.31, 1.84, 34.65], [-3.31, 3.61, 33.48], [-4.73, 2.69, 31.26], [-3.34, 3.61, 29.07], [-3.31, 1.87, 27.89], [-4.74, 2.74, 26.59], [-7.56, 1.02, 38.06], [-8.97, 0.07, 35.82], [-7.56, 4.51, 34.65], [-7.56, 0.94, 33.48], [-8.97, 0.02, 31.26], [-7.56, 0.99, 28.95], [-7.56, 4.54, 27.73], [-9.06, 0.12, 26.66], [-6.14, 3.69, 38.06], [-7.56, 2.74, 35.82], [-6.14, 1.84, 34.65], [-6.14, 3.61, 33.48], [-7.56, 2.69, 31.26], [-6.16, 3.64, 28.95], [-6.13, 1.89, 27.78], [-7.56, 2.75, 26.51], [-8.97, 3.69, 38.06], [-10.39, 2.74, 35.82], [-8.97, 1.84, 34.65], [-8.97, 3.61, 33.48], [-10.39, 2.69, 31.26], [-8.96, 3.64, 28.95], [-8.98, 1.89, 27.78], [-10.38, 2.73, 26.58]], "largest_force_eV_per_A": 0.04}, "notes_on_the_results": {"warnings": ["LaAlO₃'s bare levels, and so the dipole, are those of its partly filled plane, and may be far from a real surface's. So may the line-up, where the crystals hardly bond."]}, "run_times": ["structure search with the learned potential PET-MAD and D3 (169 atoms): 287 s on 16 vCPUs (AMD EPYC).", "r²SCAN+rVV10 potentials and edges of a bulk crystal in our DFT code (5 atoms): 4 s on 16 vCPUs (AMD EPYC).", "HSE06 band edges of a bulk crystal in our DFT code (5 atoms): 5 s on 16 vCPUs (AMD EPYC).", "r²SCAN+rVV10 relaxation of a slab in our DFT code, 5 runs (64 to 169 atoms): 81 to 956 s each on 16 vCPUs (Intel Xeon).", "r²SCAN+rVV10 single point of a slab in our DFT code, 5 runs (64 to 169 atoms): 84 to 820 s each on 16 vCPUs (AMD EPYC, Intel Xeon)."]}